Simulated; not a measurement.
{"material": "Fm-3m K₂SiF₆(110) on Pnma GdGaO₃(001)", "family": "junctions of semiconductors and insulators", "design": {"substrate": "GdGaO3", "film": "K2SiF6", "fit": 1}, "method": "One abrupt interface between two stoichiometric slabs in vacuum, at 0 K, with the film strained to the substrate. Indices are on the axes of each space group's standard setting. Each crystal was relaxed beforehand in r²SCAN+rVV10 in VASP. The learned potential PET-MAD ranked its faces and endings, and with D3 chose the arrangement, and but for magnetic metals and some other magnets set the film's thinning and inner displacements and each slab's far face, which DFT holds as they are. r²SCAN+rVV10 in our DFT code (PAW, 480 eV, dipole correction) relaxed up to 6 Å on each side of the interface, and the same atoms of each slab alone, for up to three pairs of endings. The values are those of the pair with the highest work of separation less the cost of its two cuts, which is the potential's less what the bare slabs gain in DFT. Band edges are those of the unstrained bulk crystals in HSE06, plus any spin–orbit shift from r²SCAN in VASP, lined up by the atoms' potentials in each slab's middle, and followed to the interface along any field there.", "check_against_measurements": {"summary": "The valence offsets were compared with published measurements on 103 pairs, whatever face was measured, and the conduction offsets on 40, many of them derived from measured gaps. They were 0.91 and 0.93 eV off (root mean square). Half of the valence offsets were within 0.38 eV, but 19 missed by over 1 eV, and the worst by 3.9 eV. Sorted afterwards, those with a face that is said to be made neutral by a partly filled plane, or with a warning of a field, did no better than predicting no change, and those with a gap of over 6 eV were about 1.2 eV off. The work and the dipole are unchecked. About a fifth of the library was added after this comparison: most of its magnets, ordered alloys and semimetals, every crystal of over 24 atoms, and those with Pr, Nd or a noble gas.", "properties": {"valence offset": {"bar": "missed, with a mean error in a change of 0.92 eV, against a bar of 0.35 and 1.76 for predicting no change", "least_change_taken_as_resolved": "0.95 eV"}, "conduction offset": {"bar": "missed, with a mean error in a change of 0.70 eV, against a bar of 0.35 and 1.42 for predicting no change", "least_change_taken_as_resolved": "0.95 eV"}}}, "known_limit": "Where our DFT code holds a lanthanide's 4f shell in the core, it uses pslibrary's PAW files with an added f projector. That projector was set by agreement with VASP, so a repeat in VASP isn't wholly independent. Our DFT code often warns that a k-mesh, which is shifted off Γ, lacks the crystal's symmetry. For 107 bulk crystals with that warning, the HSE06 gaps were within 0.1 eV of VASP's. Its effect on the slabs is untested.", "warnings": ["The 4f electrons of Gd are held in the core, as for a trivalent atom, by pslibrary's PAW files with an added f projector that was set by agreement with VASP.", "Nothing tests how far the two crystals would react in time, or whether this interface could be grown. Other faces, endings or oxygen contents can give very different values."], "substrate": {"formula": "GdGaO3", "space_group": "Pnma", "lattice_lengths_A": [5.528, 7.578, 5.285], "face": "(001)", "cells_in_the_ending": 1, "outer_planes_before_relaxing": "O₂, O at 0.5 Å, Gd₂Ga₂ at 1.0 Å, O at 1.6 Å", "on_the_relaxed_bare_face": "each element's outermost atom lies at a depth of 0.0 Å for O, 0.8 Å for Gd and 0.9 Å for Ga", "hse06_gap_eV": 5.82, "r2scan_rvv10_gap_without_spin_orbit_coupling_eV": 4.77, "spin_orbit_coupling_included": true, "bare_ionisation_energy_eV": 7.56, "bare_electron_affinity_eV": 1.74}, "film": {"formula": "K2SiF6", "space_group": "Fm-3m", "lattice_lengths_A": [7.905, 7.905, 7.905], "face": "(110)", "cells_in_the_ending": 1, "outer_planes_before_relaxing": "F₂, K₂SiF₂ at 1.2 Å, F₂ at 2.4 Å, F₂ at 2.8 Å", "on_the_relaxed_bare_face": "each element's outermost atom lies at a depth of 0.0 Å for F, 1.1 Å for Si and 1.2 Å for K", "note": "The lattice lengths are the unstrained crystal's, and the bare levels the strained film's.", "hse06_gap_eV": 10.2, "r2scan_rvv10_gap_without_spin_orbit_coupling_eV": 8.76, "spin_orbit_coupling_included": false, "bare_ionisation_energy_eV": 10.41, "bare_electron_affinity_eV": 0.21}, "fit": "1 cell of K₂SiF₆(110) on 1 of GdGaO₃(001), with [1-10] along [100], in 41.9 Å² and 133 atoms; the film is strained by −1.1% and −4.1% in the plane and +2.8% along its normal", "values": {"valence_offset_eV": -3.34, "conduction_offset_eV": 1.04, "work_of_separation_J_per_m2": 0.63, "shortest_distance_across_A": 2.29, "interface_dipole_eV": -0.49, "alignment": "straddling (type I), with the lower conduction edge in GdGaO₃ and the higher valence edge in GdGaO₃"}, "standard_errors": {}, "definitions": {"valence_offset_eV": "The film's valence edge less the substrate's.", "conduction_offset_eV": "The film's conduction edge less the substrate's.", "work_of_separation_J_per_m2": "The energy to part the interface into two relaxed slabs, with the film still strained.", "shortest_distance_across_A": "The shortest distance between an atom of the substrate and one of the film.", "interface_dipole_eV": "How far joining raises the film's levels against the substrate's, from where a common vacuum level puts them."}, "search": ["the learned potential PET-MAD, with D3's dispersion, relaxed 32 placings, and has a work of separation of 0.72 J/m² for this one", "GdGaO₃ ends, before relaxing and in one cell of its face, in O₂, O at 0.5 Å, Gd₂Ga₂ at 1.0 Å, O at 1.6 Å", "K₂SiF₆ ends, before relaxing and in one cell of its face, in F₂, K₂SiF₂ at 1.2 Å, F₂ at 2.4 Å, F₂ at 2.8 Å", "the potential has no spin, and was given Y in place of Gd"], "other_endings": [], "bonding": "shortest distance across 2.29 Å (F–Gd, the film's atom first); contacts within 1.17 times their covalent radii and 0.7 Å of both atoms' shortest: F–Gd 2.4 per nm² at 2.29 Å, K–O 4.8 per nm² at 2.71 Å", "structure": {"cell_A": [[5.528, 0.0, 0.0], [0.0, 7.578, 0.0], [0.0, 0.0, 53.76]], "symbols": "O O O Gd Ga Ga Gd O O O O O O Gd Ga Ga Gd O O O O O O Gd Ga Ga Gd O O O O O O Gd Ga Ga Gd O O O O O O Gd Ga Ga Gd O O O O O O Gd Ga Ga Gd O O O O O O Gd Ga Ga Gd O O O F F K K Si F F F F F F K K Si F F F F F F K K Si F F F F F F K K Si F F F F F F K K Si F F F F F F K K Si F F F F F F K K Si F F F F", "substrate_atoms": 70, "positions_from_the_learned_potential_A": [[1.83, 3.61, 7.41], [1.83, 0.18, 7.41], [0.12, 5.68, 7.83], [2.92, 1.9, 8.18], [0.16, 7.55, 8.32], [0.17, 3.82, 8.31], [2.43, 5.69, 8.22], [5.22, 1.9, 8.5], [3.9, 4.18, 9.26], [3.9, 7.19, 9.26], [1.07, 4.14, 9.97], [1.08, 7.22, 9.97], [2.54, 1.89, 10.33], [5.15, 5.68, 10.75], [2.78, 7.57, 10.87], [2.78, 3.8, 10.87], [0.34, 1.89, 10.98], [2.97, 5.68, 11.43], [4.41, 3.35, 11.93], [4.41, 0.44, 11.93], [1.66, 3.4, 12.46], [1.66, 0.39, 12.46], [0.17, 5.68, 12.98], [3.11, 1.89, 13.42], [0.0, 0.0, 13.51], [0.0, 3.79, 13.51], [2.42, 5.68, 13.6], [5.36, 1.89, 14.04], [3.87, 4.18, 14.56], [3.87, 7.19, 14.56], [1.11, 4.18, 15.11], [1.11, 7.19, 15.11], [2.6, 1.89, 15.63], [5.18, 5.68, 16.06], [2.76, 0.0, 16.15], [2.76, 3.79, 16.15], [0.35, 1.89, 16.24], [2.93, 5.68, 16.68], [4.42, 3.4, 17.2], [4.42, 0.39, 17.2], [1.66, 3.4, 17.75], [1.66, 0.39, 17.75], [0.17, 5.68, 18.27], [3.11, 1.89, 18.71], [0.0, 0.0, 18.8], [0.0, 3.79, 18.8], [2.42, 5.68, 18.88], [5.36, 1.89, 19.32], [3.84, 4.19, 19.77], [3.84, 7.17, 19.77], [1.13, 4.21, 20.38], [1.13, 7.16, 20.38], [2.57, 1.89, 20.9], [5.16, 5.68, 21.25], [2.76, 0.01, 21.42], [2.76, 3.78, 21.42], [0.37, 1.89, 21.59], [2.95, 5.68, 21.93], [4.52, 3.58, 22.21], [4.52, 0.21, 22.21], [1.69, 3.41, 23.12], [1.7, 0.37, 23.12], [0.33, 5.68, 23.74], [3.01, 1.89, 24.32], [5.35, 7.57, 23.91], [5.35, 3.8, 23.91], [2.59, 5.69, 24.05], [5.25, 1.89, 24.12], [3.79, 4.04, 24.95], [3.79, 7.33, 24.95], [0.11, 1.88, 46.35], [2.56, 1.88, 46.35], [4.1, 0.0, 45.13], [4.1, 3.74, 45.12], [1.33, 1.87, 45.22], [1.33, 3.57, 45.16], [1.33, 0.17, 45.17], [2.52, 1.87, 43.97], [0.15, 1.87, 43.97], [2.91, 5.66, 43.5], [5.29, 5.66, 43.5], [1.34, 3.7, 42.27], [1.33, 0.04, 42.27], [4.1, 5.66, 42.28], [4.1, 7.35, 42.28], [4.1, 3.98, 42.29], [5.3, 5.66, 41.09], [2.9, 5.66, 41.09], [0.14, 1.87, 40.55], [2.54, 1.87, 40.55], [4.1, 7.52, 39.35], [4.1, 3.8, 39.34], [1.34, 1.87, 39.35], [1.34, 3.55, 39.34], [1.34, 0.2, 39.35], [2.54, 1.87, 38.14], [0.14, 1.87, 38.14], [2.9, 5.66, 37.68], [5.3, 5.66, 37.68], [1.34, 3.74, 36.48], [1.34, 0.01, 36.47], [4.1, 5.66, 36.47], [4.1, 7.34, 36.47], [4.1, 3.99, 36.48], [5.3, 5.66, 35.27], [2.9, 5.66, 35.27], [0.14, 1.87, 34.81], [2.54, 1.87, 34.81], [4.1, 7.52, 33.6], [4.1, 3.8, 33.6], [1.34, 1.87, 33.6], [1.34, 3.55, 33.6], [1.34, 0.2, 33.6], [2.54, 1.87, 32.39], [0.14, 1.87, 32.39], [2.9, 5.67, 31.84], [5.29, 5.66, 31.83], [1.33, 3.72, 30.72], [1.33, 0.03, 30.72], [4.09, 5.67, 30.64], [4.08, 7.35, 30.63], [4.08, 3.98, 30.63], [5.27, 5.67, 29.41], [2.88, 5.67, 29.43], [0.18, 1.87, 29.13], [2.56, 1.88, 28.84], [4.04, 7.48, 27.73], [4.03, 3.86, 27.73], [1.22, 1.88, 27.81], [1.27, 3.57, 27.78], [1.27, 0.2, 27.76], [2.32, 1.9, 26.45], [5.44, 1.89, 26.77]], "relaxed_positions_A": [[1.83, 3.61, 7.41], [1.83, 0.18, 7.41], [0.12, 5.68, 7.83], [2.92, 1.9, 8.18], [0.16, 7.55, 8.32], [0.17, 3.82, 8.31], [2.43, 5.69, 8.22], [5.22, 1.9, 8.5], [3.9, 4.18, 9.26], [3.9, 7.19, 9.26], [1.07, 4.14, 9.97], [1.08, 7.22, 9.97], [2.54, 1.89, 10.33], [5.15, 5.68, 10.75], [2.78, 7.57, 10.87], [2.78, 3.8, 10.87], [0.34, 1.89, 10.98], [2.97, 5.68, 11.43], [4.41, 3.35, 11.93], [4.41, 0.44, 11.93], [1.66, 3.4, 12.46], [1.66, 0.39, 12.46], [0.17, 5.68, 12.98], [3.11, 1.89, 13.42], [0.0, 0.0, 13.51], [0.0, 3.79, 13.51], [2.42, 5.68, 13.6], [5.36, 1.89, 14.04], [3.87, 4.18, 14.56], [3.87, 7.19, 14.56], [1.11, 4.18, 15.11], [1.11, 7.19, 15.11], [2.6, 1.89, 15.63], [5.18, 5.68, 16.06], [2.76, 0.0, 16.15], [2.76, 3.79, 16.15], [0.35, 1.89, 16.24], [2.93, 5.68, 16.68], [4.42, 3.4, 17.2], [4.42, 0.39, 17.2], [1.66, 3.4, 17.75], [1.66, 0.39, 17.75], [0.17, 5.68, 18.27], [3.11, 1.89, 18.71], [0.0, 0.0, 18.8], [0.0, 3.79, 18.8], [2.42, 5.68, 18.88], [5.36, 1.89, 19.32], [3.86, 4.18, 19.81], [3.86, 7.18, 19.81], [1.13, 4.17, 20.39], [1.13, 7.2, 20.39], [2.59, 1.89, 20.96], [5.17, 5.68, 21.29], [2.76, 0.01, 21.43], [2.76, 3.78, 21.43], [0.35, 1.89, 21.59], [2.91, 5.68, 21.91], [4.48, 3.58, 22.31], [4.48, 0.21, 22.31], [1.67, 3.45, 23.13], [1.67, 0.34, 23.13], [0.32, 5.68, 23.82], [3.02, 1.89, 24.3], [5.37, 7.57, 23.97], [5.37, 3.79, 23.97], [2.61, 5.68, 24.07], [5.31, 1.89, 24.2], [3.8, 4.02, 25.02], [3.8, 7.34, 25.02], [0.11, 1.88, 46.32], [2.56, 1.88, 46.32], [4.1, 0.0, 45.1], [4.1, 3.74, 45.09], [1.34, 1.87, 45.19], [1.34, 3.57, 45.13], [1.34, 0.18, 45.14], [2.53, 1.87, 43.94], [0.15, 1.87, 43.94], [2.92, 5.66, 43.47], [5.3, 5.66, 43.47], [1.34, 3.7, 42.24], [1.34, 0.04, 42.24], [4.11, 5.66, 42.25], [4.11, 7.35, 42.26], [4.1, 3.98, 42.26], [5.3, 5.66, 41.06], [2.91, 5.66, 41.06], [0.14, 1.87, 40.53], [2.55, 1.87, 40.53], [4.11, 7.52, 39.32], [4.11, 3.8, 39.32], [1.34, 1.87, 39.32], [1.34, 3.55, 39.31], [1.34, 0.2, 39.32], [2.55, 1.87, 38.11], [0.14, 1.87, 38.11], [2.91, 5.66, 37.65], [5.31, 5.66, 37.65], [1.34, 3.74, 36.45], [1.34, 0.01, 36.44], [4.11, 5.66, 36.45], [4.11, 7.34, 36.44], [4.11, 3.99, 36.45], [5.31, 5.66, 35.24], [2.91, 5.66, 35.24], [0.14, 1.87, 34.78], [2.55, 1.87, 34.78], [4.11, 7.52, 33.57], [4.11, 3.8, 33.57], [1.34, 1.87, 33.57], [1.34, 3.55, 33.57], [1.34, 0.2, 33.57], [2.55, 1.87, 32.36], [0.14, 1.87, 32.36], [2.9, 5.66, 31.88], [5.3, 5.66, 31.86], [1.34, 3.73, 30.69], [1.34, 0.02, 30.69], [4.09, 5.66, 30.66], [4.09, 7.35, 30.67], [4.09, 3.98, 30.66], [5.27, 5.67, 29.44], [2.88, 5.67, 29.47], [0.19, 1.87, 29.19], [2.56, 1.88, 28.86], [4.02, 7.48, 27.72], [4.01, 3.86, 27.72], [1.21, 1.88, 27.84], [1.25, 3.57, 27.83], [1.25, 0.19, 27.82], [2.28, 1.89, 26.47], [5.41, 1.88, 26.85]], "largest_force_eV_per_A": 0.016}, "run_times": ["structure search with the learned potential PET-MAD and D3 (133 atoms): 319 s on 16 vCPUs (AMD EPYC).", "r²SCAN+rVV10 potentials and edges of a bulk crystal in our DFT code (20 atoms): 6 s on 16 vCPUs (AMD EPYC).", "HSE06 band edges of a bulk crystal in our DFT code (20 atoms): 21 s on 60 vCPUs (AMD EPYC).", "r²SCAN+rVV10 potentials and edges of a bulk crystal in our DFT code (9 atoms): 5 s on 16 vCPUs (AMD EPYC).", "HSE06 band edges of a bulk crystal in our DFT code (9 atoms): 10 s on 16 vCPUs (AMD EPYC).", "r²SCAN+rVV10 relaxation of a slab in our DFT code, 2 runs (70 to 133 atoms): 107 to 1,208 s each on 16 vCPUs (AMD EPYC, Intel Xeon).", "r²SCAN+rVV10 single point of a slab in our DFT code, 2 runs (70 to 133 atoms): 79 to 579 s each on 16 vCPUs (AMD EPYC, Intel Xeon).", "r²SCAN+rVV10 relaxation of a slab in our DFT code (63 atoms): 71 s on 16 vCPUs (Intel Xeon).", "r²SCAN+rVV10 single point of a slab in our DFT code (63 atoms): 38 s on 16 vCPUs (Intel Xeon)."]}